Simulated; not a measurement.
{"material": "Pmn2₁ Cu₃PSe₄(010) on P6₃mc ZnS(10-10) [4H polytype]", "family": "junctions of semiconductors and insulators", "design": {"substrate": "ZnS P6_3mc", "film": "Cu3PSe4", "fit": 1}, "method": "One abrupt interface between two stoichiometric slabs in vacuum, at 0 K, with the film strained to the substrate. Indices are on the axes of each space group's standard setting. Each crystal was relaxed beforehand in r²SCAN+rVV10 in VASP. The learned potential PET-MAD ranked its faces and endings, and with D3 chose the arrangement, and but for magnetic metals and some other magnets set the film's thinning and inner displacements and each slab's far face, which DFT holds as they are. r²SCAN+rVV10 in our DFT code (PAW, 480 eV, dipole correction) relaxed up to 6 Å on each side of the interface, and the same atoms of each slab alone, for up to three pairs of endings. The values are those of the pair with the highest work of separation less the cost of its two cuts, which is the potential's less what the bare slabs gain in DFT. Band edges are those of the unstrained bulk crystals in HSE06, plus any spin–orbit shift from r²SCAN in VASP, lined up by the atoms' potentials in each slab's middle, and followed to the interface along any field there.", "check_against_measurements": {"summary": "The valence offsets were compared with published measurements on 103 pairs, whatever face was measured, and the conduction offsets on 40, many of them derived from measured gaps. They were 0.91 and 0.93 eV off (root mean square). Half of the valence offsets were within 0.38 eV, but 19 missed by over 1 eV, and the worst by 3.9 eV. Sorted afterwards, those with a face that is said to be made neutral by a partly filled plane, or with a warning of a field, did no better than predicting no change, and those with a gap of over 6 eV were about 1.2 eV off. The work and the dipole are unchecked. About a fifth of the library was added after this comparison: most of its magnets, ordered alloys and semimetals, every crystal of over 24 atoms, and those with Pr, Nd or a noble gas.", "properties": {"valence offset": {"bar": "missed, with a mean error in a change of 0.92 eV, against a bar of 0.35 and 1.76 for predicting no change", "least_change_taken_as_resolved": "0.95 eV"}, "conduction offset": {"bar": "missed, with a mean error in a change of 0.70 eV, against a bar of 0.35 and 1.42 for predicting no change", "least_change_taken_as_resolved": "0.95 eV"}}}, "warnings": ["Nothing tests how far the two crystals would react in time, or whether this interface could be grown. Other faces, endings or oxygen contents can give very different values."], "substrate": {"formula": "ZnS", "space_group": "P6_3mc", "lattice_lengths_A": [3.796, 3.796, 12.425], "face": "(10-10)", "cells_in_the_ending": 1, "outer_planes_before_relaxing": "ZnS, Zn₂S₂ at 1.1 Å, ZnS at 2.2 Å", "on_the_relaxed_bare_face": "each element's outermost atom lies at a depth of 0.0 Å for S and 0.7 Å for Zn", "hse06_gap_eV": 3.44, "r2scan_rvv10_gap_without_spin_orbit_coupling_eV": 2.73, "spin_orbit_coupling_included": true, "bare_ionisation_energy_eV": 6.83, "bare_electron_affinity_eV": 3.39}, "film": {"formula": "Cu3PSe4", "space_group": "Pmn2_1", "lattice_lengths_A": [7.638, 6.639, 6.357], "face": "(010)", "cells_in_the_ending": 1, "outer_planes_before_relaxing": "Cu₂Se₂, CuPSe₂ at 1.2 Å", "on_the_relaxed_bare_face": "each element's outermost atom lies at a depth of 0.0 Å for Se, 0.9 Å for Cu and 1.2 Å for P", "note": "The lattice lengths are the unstrained crystal's, and the bare levels the strained film's.", "hse06_gap_eV": 1.07, "r2scan_rvv10_gap_without_spin_orbit_coupling_eV": 0.37, "spin_orbit_coupling_included": true, "bare_ionisation_energy_eV": 5.26, "bare_electron_affinity_eV": 4.18}, "fit": "2 cells of Cu₃PSe₄(010) on 2 of ZnS(10-10), with [100] along [1-210], in 94.3 Å² and 224 atoms; the film is strained by −0.6% and −2.3% in the plane and +1.4% along its normal", "values": {"valence_offset_eV": 1.37, "conduction_offset_eV": -1.0, "work_of_separation_J_per_m2": 0.56, "shortest_distance_across_A": 2.26, "interface_dipole_eV": -0.21, "alignment": "straddling (type I), with the lower conduction edge in Cu₃PSe₄ and the higher valence edge in Cu₃PSe₄"}, "standard_errors": {}, "definitions": {"valence_offset_eV": "The film's valence edge less the substrate's.", "conduction_offset_eV": "The film's conduction edge less the substrate's.", "work_of_separation_J_per_m2": "The energy to part the interface into two relaxed slabs, with the film still strained.", "shortest_distance_across_A": "The shortest distance between an atom of the substrate and one of the film.", "interface_dipole_eV": "How far joining raises the film's levels against the substrate's, from where a common vacuum level puts them."}, "search": ["the learned potential PET-MAD, with D3's dispersion, relaxed 32 placings, and has a work of separation of 0.58 J/m² for this one", "ZnS ends, before relaxing and in one cell of its face, in ZnS, Zn₂S₂ at 1.1 Å, ZnS at 2.2 Å", "Cu₃PSe₄ ends, before relaxing and in one cell of its face, in Cu₂Se₂, CuPSe₂ at 1.2 Å", "this ZnS is the 4H polytype, with four planes of anions to a repeat"], "other_endings": [], "bonding": "shortest distance across 2.26 Å (Cu–S, the film's atom first); contacts within 1.17 times their covalent radii and 0.7 Å of both atoms' shortest: Cu–S 2.1 per nm² at 2.26–2.27 Å, Se–Zn 2.1 per nm² at 2.51 Å", "structure": {"cell_A": [[7.592, 0.0, 0.0], [0.0, 12.425, 0.0], [0.0, 0.0, 60.48]], "symbols": "Zn S Zn Zn S S Zn S Zn S Zn Zn S S Zn S Zn S Zn Zn S S Zn S Zn S Zn Zn S S Zn S Zn S Zn Zn S S Zn S Zn S Zn Zn S S Zn S Zn S Zn Zn S S Zn S Zn S Zn Zn S S Zn S Zn S Zn Zn S S Zn S Zn S Zn Zn S S Zn S Zn S Zn Zn S S Zn S Zn S Zn Zn S S Zn S Se Se Cu Cu Se P Cu Se Se Cu P Se Cu Cu Se Se Se Se Cu Cu Se P Cu Se Se Cu P Se Cu Cu Se Se Se Se Cu Cu Se P Cu Se Se Cu P Se Cu Cu Se Se Se Se Cu Cu Se P Cu Se Se Cu P Se Cu Cu Se Se Se Se Cu Cu Se P Cu Se Se Cu P Se Cu Cu Se Se Se Se Cu Cu Se P Cu Se Se Cu P Se Cu Cu Se Se Se Se Cu Cu Se P Cu Se Se Cu P Se Cu Cu Se Se Se Se Cu Cu Se P Cu Se Se Cu P Se Cu Cu Se Se", "substrate_atoms": 96, "positions_from_the_learned_potential_A": [[7.59, 2.66, 8.03], [7.59, 0.62, 7.35], [1.89, 12.23, 8.41], [1.89, 6.01, 9.15], [1.9, 9.95, 8.48], [1.9, 3.84, 8.57], [3.79, 9.54, 9.62], [3.79, 7.03, 9.73], [1.9, 2.98, 10.86], [1.9, 0.69, 10.73], [7.59, 12.41, 11.88], [0.0, 6.2, 11.94], [7.59, 10.08, 11.9], [7.59, 3.87, 11.87], [1.9, 9.32, 12.98], [1.9, 6.99, 12.98], [0.0, 3.11, 14.08], [0.0, 0.78, 14.08], [1.9, 12.42, 15.17], [1.9, 6.21, 15.17], [1.9, 10.1, 15.17], [1.9, 3.89, 15.17], [3.8, 9.32, 16.27], [3.8, 6.99, 16.27], [1.9, 3.11, 17.37], [1.9, 0.78, 17.37], [0.0, 12.42, 18.46], [0.0, 6.21, 18.46], [0.0, 10.1, 18.46], [0.0, 3.89, 18.46], [1.9, 9.32, 19.56], [1.9, 6.99, 19.56], [0.0, 3.11, 20.65], [0.0, 0.78, 20.65], [1.9, 12.41, 21.71], [1.89, 6.18, 21.74], [1.91, 10.09, 21.77], [1.9, 3.86, 21.74], [3.8, 9.23, 22.83], [3.8, 6.93, 22.85], [1.91, 3.3, 24.01], [1.91, 0.82, 23.93], [0.01, 12.24, 24.55], [0.0, 6.05, 25.08], [0.01, 10.05, 25.01], [0.0, 3.78, 25.11], [1.87, 9.13, 26.03], [1.92, 6.89, 26.14], [3.8, 2.66, 8.03], [3.79, 0.62, 7.35], [5.69, 12.23, 8.41], [5.69, 6.01, 9.15], [5.69, 9.95, 8.48], [5.69, 3.84, 8.57], [7.59, 9.54, 9.62], [7.59, 7.03, 9.73], [5.69, 2.98, 10.86], [5.69, 0.69, 10.73], [3.79, 12.41, 11.88], [3.8, 6.2, 11.94], [3.8, 10.08, 11.9], [3.8, 3.87, 11.87], [5.69, 9.32, 12.98], [5.69, 6.99, 12.98], [3.8, 3.11, 14.08], [3.8, 0.78, 14.08], [5.69, 12.42, 15.17], [5.69, 6.21, 15.17], [5.69, 10.1, 15.17], [5.69, 3.89, 15.17], [7.59, 9.32, 16.27], [7.59, 6.99, 16.27], [5.69, 3.11, 17.37], [5.69, 0.78, 17.37], [3.8, 12.42, 18.46], [3.8, 6.21, 18.46], [3.8, 10.1, 18.46], [3.8, 3.89, 18.46], [5.69, 9.32, 19.56], [5.69, 6.99, 19.56], [3.8, 3.11, 20.65], [3.8, 0.78, 20.65], [5.7, 12.41, 21.71], [5.7, 6.18, 21.74], [5.69, 10.09, 21.77], [5.69, 3.86, 21.74], [0.0, 9.22, 22.79], [0.0, 6.93, 22.87], [5.69, 3.3, 24.01], [5.7, 0.83, 23.93], [3.8, 12.22, 24.53], [3.8, 6.06, 25.04], [3.8, 10.04, 25.09], [3.8, 3.79, 25.18], [5.73, 9.13, 26.03], [5.68, 6.89, 26.14], [2.02, 0.57, 53.13], [5.6, 0.58, 53.13], [1.78, 2.64, 52.15], [5.83, 2.64, 52.14], [3.8, 3.84, 52.12], [3.81, 6.1, 51.94], [0.02, 6.56, 51.81], [0.01, 3.99, 51.5], [3.8, 0.68, 49.8], [3.8, 3.07, 49.85], [0.0, 3.06, 49.46], [0.01, 0.81, 49.48], [1.96, 6.11, 48.52], [5.64, 6.12, 48.53], [1.85, 3.76, 48.42], [5.76, 3.76, 48.42], [1.96, 0.66, 46.26], [5.65, 0.65, 46.26], [1.87, 3.0, 46.15], [5.76, 3.0, 46.15], [3.81, 3.91, 45.16], [3.81, 6.15, 45.14], [0.01, 6.2, 45.01], [0.01, 3.83, 44.92], [3.81, 0.72, 43.02], [3.8, 3.1, 42.93], [0.01, 3.05, 42.8], [0.01, 0.8, 42.78], [1.96, 6.11, 41.79], [5.66, 6.11, 41.8], [1.85, 3.76, 41.68], [5.76, 3.76, 41.69], [1.96, 0.66, 39.52], [5.65, 0.65, 39.52], [1.87, 3.0, 39.41], [5.76, 3.0, 39.41], [3.81, 3.91, 38.43], [3.81, 6.15, 38.4], [0.01, 6.2, 38.28], [0.01, 3.83, 38.18], [3.81, 0.72, 36.29], [3.8, 3.1, 36.2], [0.01, 3.05, 36.07], [0.01, 0.8, 36.05], [1.96, 6.11, 35.06], [5.66, 6.11, 35.06], [1.85, 3.76, 34.95], [5.76, 3.76, 34.95], [1.88, 0.62, 32.77], [5.71, 0.63, 32.77], [1.85, 2.98, 32.69], [5.75, 2.99, 32.69], [3.8, 3.9, 31.73], [3.8, 6.14, 31.68], [0.0, 6.13, 31.62], [0.0, 3.77, 31.44], [3.79, 0.86, 29.73], [3.8, 3.34, 29.43], [0.0, 3.15, 29.24], [7.58, 0.89, 28.88], [1.92, 6.07, 28.26], [5.66, 6.08, 28.26], [1.85, 3.71, 28.12], [5.75, 3.72, 28.12], [2.02, 6.78, 53.13], [5.6, 6.79, 53.13], [1.78, 8.85, 52.15], [5.83, 8.86, 52.14], [3.8, 10.06, 52.12], [3.81, 12.31, 51.94], [0.02, 0.35, 51.81], [0.01, 10.2, 51.5], [3.8, 6.89, 49.8], [3.8, 9.28, 49.85], [0.0, 9.27, 49.46], [0.01, 7.03, 49.48], [1.96, 12.32, 48.52], [5.64, 12.33, 48.53], [1.85, 9.97, 48.42], [5.76, 9.98, 48.42], [1.96, 6.87, 46.26], [5.65, 6.87, 46.26], [1.87, 9.21, 46.15], [5.76, 9.22, 46.15], [3.81, 10.12, 45.16], [3.81, 12.36, 45.14], [0.01, 12.42, 45.01], [0.01, 10.04, 44.92], [3.81, 6.94, 43.02], [3.8, 9.31, 42.93], [0.01, 9.26, 42.8], [0.01, 7.01, 42.78], [1.96, 12.32, 41.79], [5.66, 12.32, 41.8], [1.85, 9.97, 41.68], [5.76, 9.98, 41.69], [1.96, 6.87, 39.52], [5.65, 6.87, 39.52], [1.87, 9.21, 39.41], [5.76, 9.22, 39.41], [3.81, 10.12, 38.43], [3.81, 12.36, 38.4], [0.01, 12.42, 38.28], [0.01, 10.04, 38.18], [3.81, 6.94, 36.29], [3.8, 9.31, 36.2], [0.01, 9.26, 36.07], [0.01, 7.01, 36.05], [1.96, 12.32, 35.06], [5.66, 12.32, 35.06], [1.85, 9.97, 34.95], [5.76, 9.98, 34.95], [1.96, 6.86, 32.8], [5.64, 6.86, 32.8], [1.82, 9.2, 32.69], [5.78, 9.2, 32.7], [3.8, 10.11, 31.81], [3.8, 12.37, 31.78], [7.58, 0.01, 31.17], [0.0, 10.06, 31.45], [3.79, 6.86, 29.56], [3.81, 9.21, 29.62], [0.0, 9.13, 29.41], [7.59, 6.92, 29.39], [1.9, 12.11, 29.16], [5.67, 12.12, 29.14], [1.87, 9.96, 28.39], [5.72, 9.96, 28.38]], "relaxed_positions_A": [[7.59, 2.66, 8.03], [7.59, 0.62, 7.35], [1.89, 12.23, 8.41], [1.89, 6.01, 9.15], [1.9, 9.95, 8.48], [1.9, 3.84, 8.57], [3.79, 9.54, 9.62], [3.79, 7.03, 9.73], [1.9, 2.98, 10.86], [1.9, 0.69, 10.73], [7.59, 12.41, 11.88], [0.0, 6.2, 11.94], [7.59, 10.08, 11.9], [7.59, 3.87, 11.87], [1.9, 9.32, 12.98], [1.9, 6.99, 12.98], [0.0, 3.11, 14.08], [0.0, 0.78, 14.08], [1.9, 12.42, 15.17], [1.9, 6.21, 15.17], [1.9, 10.1, 15.17], [1.9, 3.89, 15.17], [3.8, 9.32, 16.27], [3.8, 6.99, 16.27], [1.9, 3.11, 17.37], [1.9, 0.78, 17.37], [0.0, 12.42, 18.46], [0.0, 6.21, 18.46], [0.0, 10.1, 18.46], [0.0, 3.89, 18.46], [1.9, 9.32, 19.56], [1.9, 6.99, 19.56], [0.0, 3.11, 20.65], [0.0, 0.78, 20.65], [1.9, 12.42, 21.72], [1.89, 6.18, 21.75], [1.91, 10.09, 21.76], [1.9, 3.87, 21.73], [3.8, 9.22, 22.82], [3.8, 6.93, 22.85], [1.91, 3.3, 24.0], [1.9, 0.82, 23.94], [0.0, 12.24, 24.57], [0.0, 6.04, 25.1], [0.0, 10.04, 25.01], [0.0, 3.78, 25.09], [1.87, 9.13, 26.03], [1.92, 6.89, 26.13], [3.8, 2.66, 8.03], [3.79, 0.62, 7.35], [5.69, 12.23, 8.41], [5.69, 6.01, 9.15], [5.69, 9.95, 8.48], [5.69, 3.84, 8.57], [7.59, 9.54, 9.62], [7.59, 7.03, 9.73], [5.69, 2.98, 10.86], [5.69, 0.69, 10.73], [3.79, 12.41, 11.88], [3.8, 6.2, 11.94], [3.8, 10.08, 11.9], [3.8, 3.87, 11.87], [5.69, 9.32, 12.98], [5.69, 6.99, 12.98], [3.8, 3.11, 14.08], [3.8, 0.78, 14.08], [5.69, 12.42, 15.17], [5.69, 6.21, 15.17], [5.69, 10.1, 15.17], [5.69, 3.89, 15.17], [7.59, 9.32, 16.27], [7.59, 6.99, 16.27], [5.69, 3.11, 17.37], [5.69, 0.78, 17.37], [3.8, 12.42, 18.46], [3.8, 6.21, 18.46], [3.8, 10.1, 18.46], [3.8, 3.89, 18.46], [5.69, 9.32, 19.56], [5.69, 6.99, 19.56], [3.8, 3.11, 20.65], [3.8, 0.78, 20.65], [5.69, 12.42, 21.72], [5.7, 6.18, 21.75], [5.69, 10.09, 21.76], [5.69, 3.87, 21.73], [0.0, 9.22, 22.79], [0.0, 6.93, 22.87], [5.68, 3.3, 24.0], [5.69, 0.82, 23.94], [3.8, 12.21, 24.54], [3.8, 6.05, 25.05], [3.8, 10.04, 25.07], [3.8, 3.78, 25.16], [5.72, 9.13, 26.02], [5.68, 6.89, 26.13], [2.01, 0.56, 53.14], [5.6, 0.56, 53.14], [1.77, 2.63, 52.16], [5.82, 2.63, 52.16], [3.8, 3.83, 52.14], [3.8, 6.09, 51.95], [0.01, 6.55, 51.82], [0.0, 3.97, 51.52], [3.79, 0.67, 49.81], [3.79, 3.06, 49.86], [-0.0, 3.05, 49.48], [0.0, 0.8, 49.49], [1.96, 6.1, 48.54], [5.63, 6.11, 48.54], [1.84, 3.74, 48.43], [5.75, 3.75, 48.43], [1.96, 0.65, 46.27], [5.64, 0.64, 46.27], [1.86, 2.99, 46.16], [5.75, 2.99, 46.16], [3.8, 3.89, 45.18], [3.8, 6.14, 45.15], [0.0, 6.19, 45.03], [0.01, 3.82, 44.93], [3.8, 0.71, 43.04], [3.79, 3.09, 42.94], [-0.0, 3.04, 42.82], [0.0, 0.79, 42.79], [1.96, 6.1, 41.81], [5.66, 6.1, 41.81], [1.84, 3.74, 41.7], [5.75, 3.75, 41.7], [1.96, 0.65, 39.53], [5.64, 0.64, 39.54], [1.86, 2.99, 39.43], [5.75, 2.99, 39.43], [3.8, 3.89, 38.44], [3.8, 6.14, 38.42], [0.0, 6.19, 38.29], [0.01, 3.82, 38.2], [3.8, 0.71, 36.3], [3.79, 3.09, 36.21], [-0.0, 3.04, 36.08], [0.0, 0.79, 36.06], [1.96, 6.1, 35.07], [5.66, 6.1, 35.08], [1.84, 3.74, 34.96], [5.75, 3.75, 34.96], [1.88, 0.62, 32.78], [5.71, 0.62, 32.78], [1.85, 2.97, 32.69], [5.74, 2.97, 32.7], [3.8, 3.9, 31.74], [3.8, 6.14, 31.69], [0.0, 6.14, 31.64], [0.0, 3.78, 31.46], [3.8, 0.88, 29.73], [3.8, 3.33, 29.42], [0.0, 3.18, 29.27], [7.59, 0.9, 28.99], [1.9, 6.07, 28.25], [5.69, 6.07, 28.25], [1.85, 3.71, 28.13], [5.75, 3.71, 28.13], [2.01, 6.77, 53.14], [5.6, 6.78, 53.14], [1.77, 8.84, 52.16], [5.82, 8.85, 52.16], [3.8, 10.04, 52.14], [3.8, 12.3, 51.95], [0.01, 0.34, 51.82], [0.0, 10.19, 51.52], [3.79, 6.88, 49.81], [3.79, 9.27, 49.86], [-0.0, 9.26, 49.48], [0.0, 7.01, 49.49], [1.96, 12.31, 48.54], [5.63, 12.32, 48.54], [1.84, 9.96, 48.43], [5.75, 9.97, 48.43], [1.96, 6.86, 46.27], [5.64, 6.85, 46.27], [1.86, 9.2, 46.16], [5.75, 9.21, 46.16], [3.8, 10.11, 45.18], [3.8, 12.35, 45.15], [0.0, 12.4, 45.03], [0.01, 10.03, 44.93], [3.8, 6.93, 43.04], [3.79, 9.3, 42.94], [-0.0, 9.25, 42.82], [0.0, 7.0, 42.79], [1.96, 12.31, 41.81], [5.66, 12.31, 41.81], [1.84, 9.96, 41.7], [5.75, 9.97, 41.7], [1.96, 6.86, 39.53], [5.64, 6.85, 39.54], [1.86, 9.2, 39.43], [5.75, 9.21, 39.43], [3.8, 10.11, 38.44], [3.8, 12.35, 38.42], [0.0, 12.4, 38.29], [0.01, 10.03, 38.2], [3.8, 6.93, 36.3], [3.79, 9.3, 36.21], [-0.0, 9.25, 36.08], [0.0, 7.0, 36.06], [1.96, 12.31, 35.07], [5.66, 12.31, 35.08], [1.84, 9.96, 34.96], [5.75, 9.97, 34.96], [1.95, 6.85, 32.82], [5.65, 6.86, 32.82], [1.82, 9.19, 32.7], [5.78, 9.19, 32.71], [3.8, 10.1, 31.8], [3.8, 12.37, 31.77], [7.6, 0.01, 31.24], [0.0, 10.06, 31.47], [3.8, 6.84, 29.55], [3.8, 9.18, 29.62], [0.0, 9.14, 29.41], [7.59, 6.93, 29.4], [1.92, 12.13, 29.13], [5.67, 12.13, 29.13], [1.9, 9.97, 28.39], [5.69, 9.97, 28.38]], "largest_force_eV_per_A": 0.052}, "run_times": ["structure search with the learned potential PET-MAD and D3 (224 atoms): 424 s on 16 vCPUs (AMD EPYC).", "r²SCAN+rVV10 potentials and edges of a bulk crystal in our DFT code, 2 runs (8 to 16 atoms): 7 to 9 s each on 16 vCPUs (AMD EPYC).", "HSE06 band edges of a bulk crystal in our DFT code, 2 runs (8 to 16 atoms): 11 to 20 s each on 16 vCPUs (AMD EPYC, Intel Xeon).", "r²SCAN+rVV10 relaxation of a slab in our DFT code, 3 runs (96 to 224 atoms): 59 to 623 s each on 16 vCPUs (AMD EPYC, Intel Xeon).", "r²SCAN+rVV10 single point of a slab in our DFT code, 3 runs (96 to 224 atoms): 54 to 576 s each on 16 vCPUs (AMD EPYC, Intel Xeon)."]}